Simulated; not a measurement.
{"film": "amorphous InGaZnO₄ of low density (4.75 g/cm³)", "defect": "one H in an oxygen vacancy", "series": "Single H atoms in oxygen vacancies in amorphous InGaZnO₄ of low density (4.75 g/cm³), from site to site", "method": "Plane-wave PAW DFT in our DFT code, at the one k-point (¼, ¼, ¼) and at the film's own fixed lattice. r²SCAN found the structures, with the middle of a smooth cutoff at 330 eV in the searches and then at 540 eV. HSE06, DD-PBE0 and HISS are single points at those structures, at 510 eV. DD-PBE0 has 1/ε∞ = 0.337 of exact exchange, by the film's calculated ε∞, and HISS is a double range-separated hybrid. An even number of electrons was relaxed without spin, and then tested for a lower magnetic state in r²SCAN, but in the hybrids only at saddles with a narrow gap. \"HSE06, relaxed\" is no single point, but has each structure converged again in HSE06. At each charge DFT relaxed starting structures about the site, and for a full shell that stayed there a learned potential proposed more. The lowest form at the site was taken, which needn't be the lowest in the cell. Where hops were searched, it then settled, step by step, into any lower minimum that it reaches with its electrons kept, either over less than 0.2 eV or, if that minimum is no hop away, by a way no higher than its lowest hop. Values are for the settled form unless they say otherwise. Only forms with the H on metal were searched, and a hydroxyl beside trapped electrons may lie lower. Further electrons count as the defect's if a metal within 4.2 Å of the H has a good share of them, so their trap may be a new bond beside it. Some starts at −1 moved metals or an O by 1 to 3 Å to make room for one, and how fast such a form arises is unknown. The learned potential followed up only the first round of those starts, and only where that gave a new or lower form. A hop moves an O or H by over 1.5 Å to another site, or changes what an H is bonded to. It keeps any trapped electrons at every minimum and saddle on its way, and in r²SCAN has a barrier back of at least 0.15 eV. Its barrier is r²SCAN's highest saddle over the start, with no zero-point energy or correction for images. Where it has several, those within 0.1 eV of that one were tested too, and some lower ones, as where its prefactor is large. Its rate adds the waiting time over any of them that lengthens the wait by a quarter or more in some method. An untested one may still be the slowest. A rate is along that one way, and counts no time in any minimum but the start. A hop's end may fall further. A single hop may be undone, so these aren't the activation energies of diffusion. Climbing-image nudged elastic bands (NEBs) ran towards the likeliest neighbouring minima. A saddle was sought at each hump, and any that converged was relaxed down both sides, until saddles, or NEBs with no hump, joined the two ends, or a few rounds had run. The lowest hops found are given, with each sort of end in turn. Rates are from harmonic transition-state theory with quantum modes and no thermal expansion, times Skodje and Truhlar's tunnelling factor for a parabolic barrier. A prefactor is one saddle's rate divided by exp(−barrier/kT), so it includes the zero-point energy, which the barrier leaves out. Every method's rate has r²SCAN's prefactor, in which any other mode within 15 cm⁻¹ of zero counts as 15. The modes are the whole cell's, at the lower cutoff. Structures and charges are r²SCAN's. In, Ga and Zn count as bonded to O within 2.65, 2.35 and 2.5 Å, and to H within 2.45, 2.2 and 2.25. A bond to O is broken or made if it passes that by 0.15 Å on both sides. Coordinates are in Å from the O, the vacant site, the H or the middle of two H.", "film's_making": "The film is modelled by 8 cubic, periodic and stoichiometric cells of 168 atoms, with no surface and no hydrogen of their own. A learned potential cooled each from a melt, at 10 K/ps from 1,900 to 700 K, in a swollen box that it then released, which left it less dense, with wider voids. r²SCAN relaxed the cells to zero pressure, though a cube keeps a shear stress of about 1 GPa, and aged them: it put a vacancy (neutral, and +2) or a proton at each O, or a hydride beside each metal atom, relaxed, undid that and relaxed again, and kept any form that was over 0.04 eV lower with no O–O or metal–metal bond. A wider search can still find lower ones. A sputtered or ALD film isn't made so, and its structure may differ.", "known_errors": "At 34 sites r²SCAN's search was repeated with twice the effort and another seed. Of their 50 lowest barriers, 37 stayed within 0.05 eV. The rest moved by a median of 24%, and three several-fold, mostly as the defect began in another form. At the full cutoff and with opposite finite differences, 12 hops' r²SCAN prefactors moved by 0.08 of a decade (root mean square; 20%), but the harmonic approximation itself wasn't tested. Converged again in cells eight times as large, in r²SCAN at the lower cutoff, 61 barriers moved by 0.10 eV (root mean square; 12% of their mean), and most where the defect rearranges the film widely. Nine more had saddles whose filled level lay over r²SCAN's conduction edge or within 0.3 eV of it, and at least four of those ionised. Even with their electrons kept at the defect, the nine fell by 25% on average (17% in HSE06 at those structures), and two by over 75%. At the same structures, 31 r²SCAN barriers differed in VASP by 0.05 eV (root mean square; 6%). Against the RPA at the same structures, 36 barriers of defects with H were on average 12% lower in r²SCAN, and 7 to 8% in HSE06 and DD-PBE0, while HISS's scattered by 12%. For 24 of bare vacancies, the root mean square difference was 5% in HSE06 and DD-PBE0, 10% in r²SCAN and 14% in HISS.", "lab_check": "We found no measured barrier or rate that is known to be this defect's, so these values are unchecked. Models of films' anneals and transistors' drift that were built on like calculations have missed their tests against measurements.", "cell": {"atoms": "In24 Ga24 Zn24 O96", "side_Å": 13.84, "film's_density_g/cm³": 4.75}, "site": "cell 6, site 84 (InGa2Zn), an O that was chosen at random, apart from its cell's others", "charges": [{"charge": "+1", "start": {"vacant_O_site_in_the_perfect_film": {"its_metals_(and_how_many_O_each_has)": "Ga at 1.84 Å (4 O), Ga at 2.02 Å (5 O), In at 2.25 Å (6 O), Zn at 2.35 Å (5 O)", "Bader_charge_e": -1.32, "electron's_potential_energy_over_the_mean_at_O_eV": 0.06}, "hydrogen_is": "H on metal", "hydrogen": [{"nearest_O_Å": 2.676, "its_metals": "Ga at 1.58 Å (3 O), In at 2.43 Å (5 O)", "Bader_charge_e": -0.45}]}, "search": "36 relaxations at neighbouring places, 24 NEBs and 30 saddles", "ionising": "It can give electrons to the conduction band, as it becomes a hydroxyl. In r²SCAN the lowest such way found has its top 1.48 eV over the start. That is only an upper bound, and has no rate, since the band lies well over its true edge at this k-point.", "hops": [{"hop": "H moves among the metals", "saddles_on_the_way": 2, "H_moves_Å": [3.81], "film's_change": {"furthest_move": "Ga by 1.17 Å", "move_over_0.5_Å": "1 Ga, 1 O and 1 Zn", "bonds_made": "1 Ga–O"}, "saddle": {"its_unstable_mode_moves_most": "H", "hydrogen": [{"nearest_O_Å": 2.634, "its_metals": "Zn at 1.54 Å (4 O)", "Bader_charge_e": -0.34}], "atoms_within_3.5_Å_of_the_moving_H_xyz": "H 0.00 0.00 0.00; Zn -0.25 1.37 0.67; O -0.29 -2.51 0.74; O -1.15 -0.02 2.48; O 0.26 2.66 -1.00; Ga -0.37 -1.64 2.37; O 2.36 0.36 -1.82; O 1.12 1.84 2.26; Ga 1.93 2.08 -1.54; Zn -2.83 0.04 1.53; O -1.56 2.80 1.15; Ga 3.30 -0.72 -0.80", "imaginary_wavenumber_cm⁻¹": 134}, "end": {"hydrogen_is": "H on metal", "hydrogen": [{"nearest_O_Å": 2.675, "its_metals": "Zn at 1.62 Å (3 O), Zn at 1.85 Å (4 O)", "Bader_charge_e": -0.4}]}, "end_over_the_start_eV": {"r²SCAN": -0.09, "HSE06": -0.08, "DD-PBE0": -0.08, "HISS": -0.02, "HSE06, relaxed": -0.09}, "barrier_eV": {"r²SCAN": 0.78, "HSE06": 0.79, "DD-PBE0": 0.79, "HISS": 0.81, "HSE06, relaxed": 0.78}, "barrier's_range_across_methods": {"eV": 0.03, "percent_of_their_mean": 4}, "zero-point_change_eV": -0.04, "other_saddles_that_slow_it": [{"over_r²SCAN's_highest_eV": {"r²SCAN": -0.08, "HSE06": -0.08, "DD-PBE0": -0.05, "HISS": 0.05}, "imaginary_wavenumber_cm⁻¹": 160, "zero-point_change_eV": -0.09, "prefactor_THz": {"100 °C": 91.0, "250 °C": 51.0, "400 °C": 39.0}}], "rates": {"100 °C": {"prefactor_THz": 74.0, "log10_of_the_rate_per_second": {"r²SCAN": 3.3, "HSE06": 3.2, "DD-PBE0": 3.1, "HISS": 2.2, "HSE06, relaxed": 3.2}, "range_in_decades": 1.1, "H's_rate_over_D's": 1.4}, "250 °C": {"prefactor_THz": 68.0, "log10_of_the_rate_per_second": {"r²SCAN": 6.2, "HSE06": 6.2, "DD-PBE0": 6.0, "HISS": 5.3, "HSE06, relaxed": 6.2}, "range_in_decades": 1.0, "H's_rate_over_D's": 1.3}, "400 °C": {"prefactor_THz": 66.0, "log10_of_the_rate_per_second": {"r²SCAN": 7.8, "HSE06": 7.8, "DD-PBE0": 7.6, "HISS": 7.0, "HSE06, relaxed": 7.8}, "range_in_decades": 0.8, "H's_rate_over_D's": 1.2}}, "notes": ["Its rates, and H's over D's (in r²SCAN), count the other saddle given too, while the barrier and the prefactor beside them are those of r²SCAN's highest alone. A height over it is from single points at both saddles, as the search left them, with spin tested only at a narrow gap. Relaxed HSE06 takes HSE06's."]}, {"hop": "from H on metal to a hydroxyl", "saddles_on_the_way": 1, "H_moves_Å": [3.42], "film's_change": {"furthest_move": "Ga by 0.45 Å"}, "saddle": {"its_unstable_mode_moves_most": "H", "hydrogen": [{"nearest_O_Å": 1.353, "next_O_Å": 2.79, "between_those_O_Å": 2.9, "nearest_O's_metals": "Ga at 1.83 Å (4 O), Ga at 1.86 Å (4 O)", "its_metals": "Ga at 1.84 Å (3 O), Ga at 2.20 Å (4 O)", "Bader_charge_e": 0.05}], "atoms_within_3.5_Å_of_the_moving_H_xyz": "H 0.00 0.00 0.00; O 0.58 0.30 -1.19; Ga -0.73 -0.91 1.43; Ga 1.98 -0.72 -0.61; Zn -1.57 1.74 0.80; Ga 0.53 2.14 -1.47; O 1.25 -2.45 -0.51; O -1.54 -2.40 0.66; In 1.80 1.51 1.79; O -2.24 0.27 1.94; O -1.16 2.64 -0.89; O -0.18 2.05 2.27; O 2.99 0.09 0.76; O 1.76 2.56 -0.14; O -0.24 -1.66 3.06", "imaginary_wavenumber_cm⁻¹": 1230}, "end": {"hydrogen_is": "a hydroxyl", "hydrogen": [{"nearest_O_Å": 0.964, "next_O_Å": 3.03, "between_those_O_Å": 3.05, "nearest_O's_metals": "Ga at 1.91 Å (4 O), Ga at 1.94 Å (4 O)", "Bader_charge_e": 0.61}], "trapped_electrons": {"of_the_highest_filled_level": "Ga with 3 O has 28% (and gains 0.84 e), Ga with 4 O has 11% (and gains 0.26 e)", "closest_of_those_metals": "Ga–Ga at 2.87 Å, against 3.42 in the perfect film"}}, "end_over_the_start_eV": {"r²SCAN": -0.19, "HSE06": -0.2, "DD-PBE0": -0.11, "HISS": 0.01, "HSE06, relaxed": -0.21}, "barrier_eV": {"r²SCAN": 0.84, "HSE06": 0.91, "DD-PBE0": 1.01, "HISS": 1.15, "HSE06, relaxed": 0.91}, "barrier's_range_across_methods": {"eV": 0.31, "percent_of_their_mean": 32}, "zero-point_change_eV": -0.09, "rates": {"100 °C": {"prefactor_THz": 250.0, "log10_of_the_rate_per_second": {"r²SCAN": 3.1, "HSE06": 2.1, "DD-PBE0": 0.7, "HISS": -1.1, "HSE06, relaxed": 2.1}, "range_in_decades": 4.1, "H's_rate_over_D's": 3.9}, "250 °C": {"prefactor_THz": 73.0, "log10_of_the_rate_per_second": {"r²SCAN": 5.8, "HSE06": 5.1, "DD-PBE0": 4.1, "HISS": 2.8, "HSE06, relaxed": 5.1}, "range_in_decades": 3.0, "H's_rate_over_D's": 2.3}, "400 °C": {"prefactor_THz": 46.0, "log10_of_the_rate_per_second": {"r²SCAN": 7.4, "HSE06": 6.9, "DD-PBE0": 6.1, "HISS": 5.1, "HSE06, relaxed": 6.9}, "range_in_decades": 2.3, "H's_rate_over_D's": 1.9}}}, {"hop": "from H on metal to a hydroxyl", "saddles_on_the_way": 1, "H_moves_Å": [2.67], "film's_change": {"furthest_move": "O by 0.40 Å"}, "saddle": {"its_unstable_mode_moves_most": "H", "hydrogen": [{"nearest_O_Å": 1.265, "next_O_Å": 2.51, "between_those_O_Å": 2.99, "nearest_O's_metals": "Ga at 1.90 Å (4 O), Ga at 2.05 Å (4 O), Zn at 2.06 Å (4 O)", "Bader_charge_e": 0.16}], "atoms_within_3.5_Å_of_the_moving_H_xyz": "H 0.00 0.00 0.00; O 0.47 -0.78 -0.88; Ga -1.37 0.41 1.11; Ga 1.37 1.01 -1.29; Zn -0.73 -2.20 0.00; O -2.27 -1.03 0.29; O 2.30 1.60 0.24; O 0.39 -2.45 1.60; O 0.28 1.92 -2.32; O -1.06 -0.28 2.82; Ga 2.01 -1.65 -1.56; O 2.74 0.01 -1.97; In 1.08 2.91 1.36", "imaginary_wavenumber_cm⁻¹": 1228}, "end": {"hydrogen_is": "a hydroxyl", "hydrogen": [{"nearest_O_Å": 0.98, "next_O_Å": 2.04, "between_those_O_Å": 2.7, "nearest_O's_metals": "Ga at 1.98 Å (4 O), Ga at 2.06 Å (4 O), Zn at 2.10 Å (4 O)", "Bader_charge_e": 0.6}], "trapped_electrons": {"of_the_highest_filled_level": "Ga with 3 O has 30% (and gains 0.87 e), In with 5 O has 7% (and gains 0.19 e)", "closest_of_those_metals": "Ga–In at 3.11 Å, against 3.52 in the perfect film"}}, "end_over_the_start_eV": {"r²SCAN": 0.79, "HSE06": 0.82, "DD-PBE0": 0.96, "HISS": 1.16, "HSE06, relaxed": 0.82}, "barrier_eV": {"r²SCAN": 1.62, "HSE06": 1.72, "DD-PBE0": 1.86, "HISS": 2.01, "HSE06, relaxed": 1.72}, "barrier's_range_across_methods": {"eV": 0.38, "percent_of_their_mean": 21}, "zero-point_change_eV": -0.11, "rates": {"100 °C": {"prefactor_THz": 1700.0, "log10_of_the_rate_per_second": {"r²SCAN": -6.7, "HSE06": -8.0, "DD-PBE0": -9.9, "HISS": -11.9, "HSE06, relaxed": -8.0}, "range_in_decades": 5.2, "H's_rate_over_D's": 3.9}, "250 °C": {"prefactor_THz": 490.0, "log10_of_the_rate_per_second": {"r²SCAN": -0.9, "HSE06": -1.9, "DD-PBE0": -3.3, "HISS": -4.6, "HSE06, relaxed": -1.9}, "range_in_decades": 3.7, "H's_rate_over_D's": 2.2}, "400 °C": {"prefactor_THz": 300.0, "log10_of_the_rate_per_second": {"r²SCAN": 2.3, "HSE06": 1.6, "DD-PBE0": 0.5, "HISS": -0.5, "HSE06, relaxed": 1.6}, "range_in_decades": 2.9, "H's_rate_over_D's": 1.8}}}]}], "note_on_the_runs": "A run of rough relaxations has up to four, with the time of all and the steps of the longest.", "run_times": ["rough r²SCAN relaxations of a search, in our DFT code, 9 runs (168 atoms): 356 to 657 s each on 8 vCPUs (AMD EPYC, Intel Xeon).", "rough r²SCAN bands, with their saddles and descents, in our DFT code, 24 runs (168 atoms): 215 to 3,509 s each on 8 vCPUs (AMD EPYC, Intel Xeon).", "r²SCAN saddle search and single point, in our DFT code, 4 runs (168 atoms): 320 to 612 s each on 8 vCPUs (AMD EPYC).", "single points in HSE06, DD-PBE0, HISS, with the search for lower states, in our DFT code, 5 runs (168 atoms): 45 to 54 s each on one H200.", "HSE06 saddle search and single point, in our DFT code, 3 runs (168 atoms): 33 to 37 s each on one H200.", "r²SCAN relaxation and single point, in our DFT code, 3 runs (168 atoms): 246 to 438 s each on 8 vCPUs (AMD EPYC).", "HSE06 relaxation and single point, in our DFT code, 3 runs (168 atoms): 26 to 34 s each on one H200.", "the whole cell's rough r²SCAN force constants, by finite differences, in our DFT code, 4 runs (168 atoms): 188 to 269 s each on one H200.", "single points in HSE06, DD-PBE0, HISS, with the search for lower states, in our DFT code (168 atoms): 53 s on one H100.", "the whole cell's rough r²SCAN force constants, by finite differences, in our DFT code (168 atoms): 261 s on one H100.", "single points in r²SCAN, HSE06, DD-PBE0, HISS, with the search for lower states, in our DFT code, 2 runs (168 atoms): 56 to 72 s each on one H100."]}